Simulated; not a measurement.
{"formula": "Lu4Hf3O12", "space_group": "P-1", "property": "effective masses", "method": {"name": "r²SCAN without spin–orbit coupling or phonons, as the bare bands' conductivity masses, averaged over each edge's carriers at 300 K", "program": "The DFT code and BoltzTraP2 26.3.1", "known_error": "We have no test on bands as narrow as its holes', whose masses depend strongly on the functional, and whose real carriers often hop as small polarons, while in our tests the electrons' masses of 12 semiconductors were 8% off HSE06's."}, "notes": ["A carrier's mass is the harmonic mean over directions.", "The distance to the next band is the least at one k-point, among the states within 0.1 eV of the edge.", "r²SCAN puts lutetium's filled 4f level too high, so it may form the valence top here or mix into it, where a real crystal's doesn't.", "The remaining notes are on the crystal's structure and ground state.", "The gap in r²SCAN is typically 20 to 30% too narrow, by our tests.", "With spin–orbit coupling a gap in r²SCAN is usually too narrow, so it needn't be nearer the real one than the gap without."], "structure": {"cell": {"a": 6.237, "b": 6.259, "c": 6.438, "alpha": 99.86, "beta": 98.75, "gamma": 99.48}, "sites": [["Lu", "2i", 0.3063, 0.1349, 0.6112], ["Lu", "2i", 0.3882, 0.6986, 0.8662], ["Hf", "1a", 0, 0, 0], ["Hf", "2i", 0.1509, 0.6039, 0.3291], ["O", "2i", 0.0284, 0.6771, 0.8864], ["O", "2i", 0.0822, 0.9185, 0.3075], ["O", "2i", 0.1721, 0.4267, 0.5736], ["O", "2i", 0.3157, 0.0699, 0.941], ["O", "2i", 0.4142, 0.5812, 0.1787], ["O", "2i", 0.4149, 0.8116, 0.5681]], "relaxed_in": "r²SCAN", "starting_structure": "a guess, made by putting other elements into another crystal's structure, and relaxing or resizing it with learned potentials"}, "values": {"electron_mass_mₑ": 1.4, "electron_masses_by_direction_mₑ": {"at 24° from the normal to the ac plane": 1.0, "at 22° from c": 1.1, "at 2° from the normal to the bc plane": 5.0}, "electron_density_of_states_mass_mₑ": 2.0, "effective_density_of_conduction_states_at_300_K_per_cm3": 7.1e+19, "conduction_bottom_at": "Γ", "distance_to_the_next_conduction_band_eV": 0.31, "hole_mass_mₑ": 6.2, "hole_masses_by_direction_mₑ": {"at 34° from c": 5.3, "at 24° from the normal to the ac plane": 5.6, "at 27° from the normal to the bc plane": 8.8}, "hole_density_of_states_mass_mₑ": 13, "effective_density_of_valence_states_at_300_K_per_cm3": 1.2e+21, "valence_top_at": "Γ", "distance_to_the_next_valence_band_eV": 0.0}, "ground_state": {"method": "r²SCAN", "program": "dft", "energy_above_hull_meV_per_atom": 0, "magnetic_order": "none"}, "run_times": {"this_property": ["r²SCAN single point with band energies, 5 runs (19 atoms, 48 k-points): from 16 s (bands at 267 k-points) to 36 s (bands at 320 k-points) on 16 vCPUs (AMD EPYC), summing to 2.0 min.", "BoltzTraP2, band interpolation and Boltzmann transport (19 atoms, 8 bands, 658 irreducible k-points): 9 s on 4 vCPUs (AMD EPYC).", "Together these used 33 vCPU-minutes."]}}